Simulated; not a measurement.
{"material": "Fm-3m ThN(100) on C2/c GdNbO₄(110)", "family": "metals on semiconductors and insulators", "design": {"substrate": "GdNbO4", "film": "ThN", "fit": 1}, "method": "One abrupt interface between two stoichiometric slabs in vacuum, at 0 K, with the film strained to the substrate. Indices are on the axes of each space group's standard setting. Each crystal was relaxed beforehand in r²SCAN+rVV10 in VASP. The learned potential PET-MAD ranked its faces and endings, and with D3 chose the arrangement, and but for magnetic metals and some other magnets set the film's thinning and inner displacements and each slab's far face, which DFT holds as they are. r²SCAN+rVV10 in our DFT code (PAW, 480 eV, dipole correction) relaxed up to 6 Å on each side of the interface, and the same atoms of each slab alone, for up to three pairs of endings. The values are those of the pair with the highest work of separation less the cost of its two cuts, which is the potential's less what the bare slabs gain in DFT. Band edges are those of the unstrained bulk crystals in HSE06, plus any spin–orbit shift from r²SCAN in VASP, lined up by the atoms' potentials in each slab's middle, and followed to the interface along any field there.", "check_against_measurements": {"summary": "The barriers were compared with published measurements on 249 pairs, whatever face was measured and with a pair's two barriers related by its measured gap, and were 0.45 eV off for electrons and 0.53 for holes (root mean square), with the largest misses on wide gaps. Their differences between two substrates under one metal beat predicting none, though for electrons only narrowly without the gaps of over 5 eV, but those between two metals on one substrate didn't: they were 0.44 eV off against 0.38, though 70% of those measured at 0.2 eV or more had the right sign. The works were compared with those of 62 pairs, mostly from liquid drops on ceramics or glass and then raised by 28% (the median by which the solid metals' calculated surface energies exceed their liquids' measured surface tensions), and were 0.76 J/m² too high on average, most of all on nitrides, SiC and diamond, and their differences were worse than predicting none (1.04 against 0.54 J/m²). The dipole is unchecked. Where two metals' barriers were calculated to differ by 0.65 eV or more, the measured difference was typically a third of that, so a ranking of metals is the calculation's, and may not hold in real contacts. The 25 electron barriers that were calculated at 0.6 eV or less, with 1.5 eV or more for holes, were 0.5 eV too low on average. About a fifth of the library was added after this comparison: most of its magnets, ordered alloys and semimetals, every crystal of over 24 atoms, and those with Pr, Nd or a noble gas. Eleven electron barriers with those metals, seven of them Cr's, were then 0.77 eV off, or 0.43 without Cr on BN, which was 2.2 eV too low. Three more were stopped unfinished.", "properties": {"electron barrier": {"bar": "missed, with an error in a change of substrate of 0.63 eV, against a bar of 0.40 and 1.31 for predicting no change", "least_change_taken_as_resolved": "0.65 eV"}, "hole barrier": {"bar": "missed, with an error in a change of substrate of 0.80 eV, against a bar of 0.40 and 1.71 for predicting no change", "least_change_taken_as_resolved": "0.8 eV"}}, "failed": {"a barrier's change between two metals on one substrate": "an error of 0.44 eV, against a bar of 0.40 and 0.38 for predicting no change", "work of separation": "an error in a change of 1.04 J/m², against a bar of 0.45 and 0.54 for predicting no change"}}, "known_limit": "Against measurements of liquid metals on crystals with a gap, this method's works of separation did worse than predicting no change. They are those of ideal, clean faces, and can be many times the measured ones, above all on diamond, SiC and nitrides. Where our DFT code holds a lanthanide's 4f shell in the core, it uses pslibrary's PAW files with an added f projector. That projector was set by agreement with VASP, so a repeat in VASP isn't wholly independent.", "warnings": ["The 4f electrons of Gd are held in the core, as for a trivalent atom, by pslibrary's PAW files with an added f projector that was set by agreement with VASP.", "Nothing tests how far the two crystals would react in time, or whether this interface could be grown. Other faces, endings or oxygen contents can give very different values."], "caution": "Some of these results are doubtful; see the notes after them.", "substrate": {"formula": "GdNbO4", "space_group": "C2/c", "lattice_lengths_A": [7.089, 11.015, 5.095], "face": "(110)", "cells_in_the_ending": 1, "outer_planes_before_relaxing": "GdO, O at 0.5 Å, O at 0.8 Å, NbO at 1.4 Å", "on_the_relaxed_bare_face": "each element's outermost atom lies at a depth of 0.0 Å for O, 0.4 Å for Gd and 1.3 Å for Nb", "hse06_gap_eV": 5.19, "r2scan_rvv10_gap_without_spin_orbit_coupling_eV": 4.12, "spin_orbit_coupling_included": true, "bare_ionisation_energy_eV": 6.19, "bare_electron_affinity_eV": 1.0}, "film": {"formula": "ThN", "space_group": "Fm-3m", "lattice_lengths_A": [5.16, 5.16, 5.16], "face": "(100)", "cells_in_the_ending": 1, "outer_planes_before_relaxing": "ThN, ThN at 2.6 Å", "on_the_relaxed_bare_face": "each element's outermost atom lies at a depth of 0.0 Å for N and 0.0 Å for Th", "note": "The lattice lengths are the unstrained crystal's, and the bare levels the strained film's.", "bare_work_function_eV": 2.39}, "fit": "7 cells of ThN(100) on 3 of GdNbO₄(110), with [001] along [001], in 93.4 Å² and 214 atoms; the film is strained by +2.3% and −2.0% in the plane and +0.1% along its normal", "values": {"electron_barrier_eV": 0.53, "hole_barrier_eV": 4.65, "work_of_separation_J_per_m2": 1.14, "shortest_distance_across_A": 2.44, "interface_dipole_eV": 0.86}, "standard_errors": {}, "definitions": {"electron_barrier_eV": "The substrate's conduction edge less the Fermi level.", "hole_barrier_eV": "The Fermi level less the substrate's valence edge.", "work_of_separation_J_per_m2": "The energy to part the interface into two relaxed slabs, with the film still strained.", "shortest_distance_across_A": "The shortest distance between an atom of the substrate and one of the film.", "interface_dipole_eV": "How far joining raises the film's levels against the substrate's, from where a common vacuum level puts them."}, "search": ["the learned potential PET-MAD, with D3's dispersion, relaxed 32 placings, and has a work of separation of 1.52 J/m² for this one", "GdNbO₄ ends, before relaxing and in one cell of its face, in GdO, O at 0.5 Å, O at 0.8 Å, NbO at 1.4 Å", "ThN ends, before relaxing and in one cell of its face, in ThN, ThN at 2.6 Å", "the potential has no spin, and was given Y in place of Gd"], "other_endings": [], "bonding": "shortest distance across 2.44 Å (N–Gd, the film's atom first); contacts within 1.17 times their covalent radii and 0.7 Å of both atoms' shortest: N–Gd 2.1 per nm² at 2.44–2.52 Å, Th–O 10.7 per nm² at 2.45–3.12 Å, Th–Gd 1.1 per nm² at 3.01 Å", "structure": {"cell_A": [[5.095, 0.0, 0.0], [-1.951, 18.341, 0.0], [0.0, 0.0, 44.8]], "symbols": "Gd O O O Nb O O Nb O O O Gd Gd O O O Nb O O Nb O O O Gd Gd O O O Nb O O Nb O O O Gd Gd O O O Nb O O Nb O O O Gd Gd O O O Nb O O Nb O O O Gd Gd O O O Nb O O Nb O O O Gd Gd O O O Nb O O Nb O O O Gd Gd O O O Nb O O Nb O O O Gd Gd O O O Nb O O Nb O O O Gd Gd O O O Nb O O Nb O O O Gd Gd O O O Nb O O Nb O O O Gd Gd O O O Nb O O Nb O O O Gd Th N Th N Th N Th N Th N Th N Th N Th N Th N Th N Th N Th N Th N Th N Th N Th N Th N Th N Th N Th N Th N Th N Th N Th N Th N Th N Th N Th N Th N Th N Th N Th N Th N Th N Th N", "substrate_atoms": 144, "positions_from_the_learned_potential_A": [[0.2, 4.34, 7.72], [2.04, 18.31, 7.25], [1.02, 2.26, 7.83], [3.65, 2.84, 8.16], [4.96, 0.91, 8.5], [3.96, 5.7, 8.83], [1.31, 4.39, 9.5], [2.51, 2.93, 9.67], [3.85, 1.06, 10.09], [1.35, 1.69, 10.55], [3.7, 3.66, 10.9], [-0.09, 5.66, 10.95], [4.83, 2.08, 12.15], [1.04, 4.05, 12.18], [3.42, 6.01, 12.58], [3.22, 0.53, 12.89], [2.27, 4.71, 13.39], [3.46, 3.31, 13.65], [0.88, 2.1, 14.15], [2.07, 0.71, 14.41], [1.12, 4.88, 14.92], [3.66, 5.52, 15.23], [3.26, 1.37, 15.67], [4.62, 3.33, 15.68], [2.07, 5.89, 16.91], [0.68, 1.74, 16.92], [3.02, 3.71, 17.36], [0.47, 4.34, 17.67], [1.87, 2.4, 18.18], [3.06, 1.01, 18.44], [3.22, 5.91, 18.93], [4.42, 4.52, 19.2], [0.72, 2.58, 19.7], [3.27, 3.21, 20.01], [0.55, 5.18, 20.44], [4.2, 1.04, 20.38], [1.74, 3.54, 21.65], [3.02, 5.56, 21.84], [2.73, 1.39, 22.2], [0.19, 2.03, 22.49], [1.44, 0.1, 22.79], [0.5, 4.9, 23.07], [2.98, 3.48, 23.85], [4.29, 2.19, 24.13], [0.46, 0.19, 24.38], [3.31, 0.92, 25.22], [0.43, 3.1, 25.25], [1.71, 5.09, 24.85], [2.94, 10.46, 7.72], [1.64, 6.08, 7.25], [3.77, 8.37, 7.83], [1.3, 8.95, 8.16], [2.61, 7.02, 8.5], [1.61, 11.81, 8.83], [-1.04, 10.5, 9.5], [0.17, 9.05, 9.67], [1.5, 7.17, 10.09], [4.1, 7.81, 10.55], [1.35, 9.78, 10.9], [2.65, 11.78, 10.95], [2.48, 8.2, 12.15], [3.78, 10.17, 12.18], [1.07, 12.13, 12.58], [0.87, 6.65, 12.89], [-0.08, 10.82, 13.39], [1.11, 9.43, 13.65], [3.62, 8.21, 14.15], [-0.28, 6.82, 14.41], [3.86, 11.0, 14.92], [1.32, 11.63, 15.23], [0.91, 7.49, 15.67], [2.27, 9.45, 15.68], [-0.28, 12.0, 16.91], [3.42, 7.85, 16.92], [0.67, 9.82, 17.36], [3.22, 10.45, 17.67], [-0.48, 8.52, 18.18], [0.72, 7.12, 18.44], [0.88, 12.02, 18.93], [2.07, 10.63, 19.2], [3.47, 8.69, 19.7], [0.92, 9.33, 20.01], [3.26, 11.31, 20.45], [1.87, 7.12, 20.39], [-0.68, 9.71, 21.55], [0.54, 11.73, 21.73], [0.48, 7.58, 22.2], [3.07, 8.1, 22.57], [4.33, 6.27, 22.94], [2.76, 10.79, 23.08], [0.28, 9.79, 23.65], [1.81, 8.72, 23.86], [3.75, 6.06, 24.76], [1.17, 7.3, 24.92], [2.73, 9.39, 25.4], [-0.99, 11.13, 24.74], [0.59, 16.57, 7.72], [-0.7, 12.2, 7.25], [1.42, 14.49, 7.83], [-1.05, 15.07, 8.16], [0.26, 13.14, 8.5], [-0.74, 17.93, 8.83], [1.71, 16.62, 9.5], [2.91, 15.16, 9.67], [-0.85, 13.28, 10.09], [1.75, 13.92, 10.55], [-1.0, 15.89, 10.9], [0.3, 17.89, 10.95], [0.13, 14.31, 12.15], [1.44, 16.28, 12.18], [-1.28, 18.24, 12.58], [3.62, 12.76, 12.89], [2.67, 16.94, 13.39], [-1.24, 15.54, 13.65], [1.27, 14.33, 14.15], [2.47, 12.94, 14.41], [1.52, 17.11, 14.92], [-1.03, 17.75, 15.23], [-1.43, 13.6, 15.67], [-0.08, 15.56, 15.68], [2.47, 18.12, 16.91], [1.07, 13.97, 16.92], [-1.68, 15.93, 17.36], [0.87, 16.57, 17.67], [2.27, 14.63, 18.18], [3.46, 13.24, 18.44], [-1.47, 18.14, 18.93], [-0.28, 16.74, 19.2], [1.12, 14.8, 19.7], [-1.43, 15.44, 20.01], [0.89, 17.44, 20.47], [-0.5, 13.27, 20.36], [2.06, 15.82, 21.57], [-1.76, 17.77, 21.62], [3.06, 13.6, 22.09], [0.54, 14.28, 22.49], [1.76, 12.47, 22.9], [0.67, 17.03, 23.12], [3.12, 15.74, 23.66], [-0.71, 14.38, 23.96], [0.6, 12.64, 24.49], [3.09, 13.11, 24.66], [0.18, 15.31, 25.37], [1.89, 17.0, 24.89], [-0.89, 10.8, 37.55], [1.66, 10.82, 37.47], [1.66, 10.81, 35.03], [-0.89, 10.81, 35.17], [-0.89, 10.81, 32.53], [1.65, 10.81, 32.53], [1.64, 10.75, 30.08], [-0.89, 10.84, 30.05], [-0.97, 10.56, 27.77], [1.53, 10.81, 27.61], [-0.72, 16.05, 37.55], [1.83, 16.06, 37.47], [1.83, 16.05, 35.03], [-0.72, 16.05, 35.17], [-0.72, 16.05, 32.53], [1.82, 16.05, 32.53], [1.84, 16.04, 29.97], [-0.71, 16.06, 29.84], [-0.63, 16.3, 27.44], [2.07, 16.52, 27.25], [1.74, 13.42, 37.55], [-0.81, 13.44, 37.47], [-0.81, 13.43, 35.03], [1.74, 13.43, 35.17], [1.74, 13.43, 32.53], [-0.81, 13.43, 32.53], [-0.84, 13.46, 29.93], [1.7, 13.41, 29.66], [1.61, 13.08, 27.2], [-0.83, 12.97, 27.57], [1.4, 2.94, 37.55], [3.95, 2.95, 37.47], [3.95, 2.95, 35.03], [1.4, 2.95, 35.17], [1.4, 2.95, 32.53], [3.94, 2.95, 32.53], [3.95, 3.03, 30.09], [1.39, 2.97, 29.91], [1.39, 2.89, 27.48], [3.88, 3.06, 27.7], [3.86, 0.32, 37.55], [1.31, 0.33, 37.47], [1.31, 0.33, 35.03], [3.86, 0.33, 35.17], [3.86, 0.33, 32.53], [1.31, 0.33, 32.53], [1.33, 0.35, 30.11], [3.87, 0.35, 29.99], [3.89, 0.57, 27.58], [1.33, 0.36, 27.67], [1.57, 8.18, 37.55], [4.12, 8.19, 37.47], [4.12, 8.19, 35.03], [1.57, 8.19, 35.17], [1.57, 8.19, 32.53], [4.11, 8.19, 32.53], [4.12, 8.09, 30.04], [1.57, 8.15, 29.87], [1.58, 8.15, 27.27], [4.19, 7.99, 27.63], [4.03, 5.56, 37.55], [1.48, 5.57, 37.47], [1.49, 5.57, 35.03], [4.03, 5.57, 35.17], [4.03, 5.57, 32.53], [1.48, 5.57, 32.53], [1.49, 5.58, 30.01], [4.04, 5.57, 29.84], [4.07, 5.57, 27.37], [1.52, 5.44, 27.27]], "relaxed_positions_A": [[0.2, 4.34, 7.72], [2.04, 18.31, 7.25], [1.02, 2.26, 7.83], [3.65, 2.84, 8.16], [4.96, 0.91, 8.5], [3.96, 5.7, 8.83], [1.31, 4.39, 9.5], [2.51, 2.93, 9.67], [3.85, 1.06, 10.09], [1.35, 1.69, 10.55], [3.7, 3.66, 10.9], [-0.09, 5.66, 10.95], [4.83, 2.08, 12.15], [1.04, 4.05, 12.18], [3.42, 6.01, 12.58], [3.22, 0.53, 12.89], [2.27, 4.71, 13.39], [3.46, 3.31, 13.65], [0.88, 2.1, 14.15], [2.07, 0.71, 14.41], [1.12, 4.88, 14.92], [3.66, 5.52, 15.23], [3.26, 1.37, 15.67], [4.62, 3.33, 15.68], [2.07, 5.89, 16.91], [0.68, 1.74, 16.92], [3.02, 3.71, 17.36], [0.47, 4.34, 17.67], [1.87, 2.4, 18.18], [3.06, 1.01, 18.44], [3.22, 5.91, 18.93], [4.42, 4.52, 19.2], [0.72, 2.58, 19.7], [3.27, 3.21, 20.01], [0.55, 5.17, 20.42], [4.2, 1.06, 20.46], [1.74, 3.54, 21.74], [3.04, 5.56, 21.85], [2.64, 1.38, 22.17], [0.12, 2.04, 22.53], [1.42, 0.1, 22.86], [0.49, 4.95, 23.09], [2.94, 3.48, 23.88], [4.25, 2.21, 24.22], [0.45, 0.25, 24.44], [3.26, 0.92, 25.24], [0.36, 3.13, 25.32], [1.65, 5.14, 24.98], [2.94, 10.46, 7.72], [1.64, 6.08, 7.25], [3.77, 8.37, 7.83], [1.3, 8.95, 8.16], [2.61, 7.02, 8.5], [1.61, 11.81, 8.83], [-1.04, 10.5, 9.5], [0.17, 9.05, 9.67], [1.5, 7.17, 10.09], [4.1, 7.81, 10.55], [1.35, 9.78, 10.9], [2.65, 11.78, 10.95], [2.48, 8.2, 12.15], [3.78, 10.17, 12.18], [1.07, 12.13, 12.58], [0.87, 6.65, 12.89], [-0.08, 10.82, 13.39], [1.11, 9.43, 13.65], [3.62, 8.21, 14.15], [-0.28, 6.82, 14.41], [3.86, 11.0, 14.92], [1.32, 11.63, 15.23], [0.91, 7.49, 15.67], [2.27, 9.45, 15.68], [-0.28, 12.0, 16.91], [3.42, 7.85, 16.92], [0.67, 9.82, 17.36], [3.22, 10.45, 17.67], [-0.48, 8.52, 18.18], [0.72, 7.12, 18.44], [0.88, 12.02, 18.93], [2.07, 10.63, 19.2], [3.47, 8.69, 19.7], [0.92, 9.33, 20.01], [3.23, 11.31, 20.45], [1.87, 7.12, 20.5], [-0.68, 9.7, 21.66], [0.51, 11.7, 21.81], [0.38, 7.6, 22.18], [3.02, 8.09, 22.69], [4.3, 6.3, 23.01], [2.72, 10.79, 23.15], [0.26, 9.8, 23.79], [1.84, 8.85, 24.02], [3.76, 6.06, 24.82], [1.17, 7.35, 24.97], [2.75, 9.48, 25.61], [-1.03, 11.21, 24.85], [0.59, 16.57, 7.72], [-0.7, 12.2, 7.25], [1.42, 14.49, 7.83], [-1.05, 15.07, 8.16], [0.26, 13.14, 8.5], [-0.74, 17.93, 8.83], [1.71, 16.62, 9.5], [2.91, 15.16, 9.67], [-0.85, 13.28, 10.09], [1.75, 13.92, 10.55], [-1.0, 15.89, 10.9], [0.3, 17.89, 10.95], [0.13, 14.31, 12.15], [1.44, 16.28, 12.18], [-1.28, 18.24, 12.58], [3.62, 12.76, 12.89], [2.67, 16.94, 13.39], [-1.24, 15.54, 13.65], [1.27, 14.33, 14.15], [2.47, 12.94, 14.41], [1.52, 17.11, 14.92], [-1.03, 17.75, 15.23], [-1.43, 13.6, 15.67], [-0.08, 15.56, 15.68], [2.47, 18.12, 16.91], [1.07, 13.97, 16.92], [-1.68, 15.93, 17.36], [0.87, 16.57, 17.67], [2.27, 14.63, 18.18], [3.46, 13.24, 18.44], [-1.47, 18.14, 18.93], [-0.28, 16.74, 19.2], [1.12, 14.8, 19.7], [-1.43, 15.44, 20.01], [0.89, 17.43, 20.45], [-0.48, 13.25, 20.45], [2.07, 15.83, 21.64], [-1.73, 17.77, 21.63], [3.07, 13.64, 22.14], [0.52, 14.29, 22.48], [1.74, 12.53, 22.99], [0.68, 17.04, 23.16], [3.15, 15.83, 23.68], [-0.72, 14.42, 23.99], [0.59, 12.73, 24.58], [3.06, 13.23, 24.74], [0.18, 15.33, 25.41], [1.86, 16.97, 25.03], [-0.96, 10.76, 37.72], [1.59, 10.77, 37.64], [1.59, 10.77, 35.2], [-0.96, 10.77, 35.34], [-0.96, 10.77, 32.7], [1.59, 10.77, 32.7], [1.58, 10.75, 30.17], [-0.92, 10.8, 30.13], [-1.07, 10.62, 27.8], [1.4, 10.93, 27.72], [-0.78, 16.0, 37.72], [1.76, 16.01, 37.64], [1.76, 16.01, 35.2], [-0.79, 16.01, 35.34], [-0.79, 16.01, 32.7], [1.76, 16.01, 32.7], [1.75, 16.01, 30.09], [-0.82, 16.01, 30.04], [-0.71, 16.13, 27.56], [1.95, 16.25, 27.44], [1.68, 13.38, 37.72], [-0.87, 13.39, 37.64], [-0.87, 13.39, 35.2], [1.67, 13.39, 35.34], [1.67, 13.39, 32.7], [-0.88, 13.39, 32.7], [-0.89, 13.42, 30.11], [1.65, 13.38, 29.9], [1.59, 13.27, 27.28], [-0.92, 13.14, 27.67], [1.34, 2.9, 37.72], [3.88, 2.91, 37.64], [3.88, 2.91, 35.2], [1.33, 2.91, 35.34], [1.33, 2.91, 32.7], [3.88, 2.91, 32.7], [3.88, 2.95, 30.22], [1.34, 2.91, 30.06], [1.3, 2.85, 27.59], [3.79, 2.96, 27.8], [3.8, 0.28, 37.72], [1.25, 0.29, 37.64], [1.25, 0.29, 35.2], [3.8, 0.29, 35.34], [3.79, 0.29, 32.7], [1.24, 0.29, 32.7], [1.26, 0.29, 30.22], [3.83, 0.31, 30.12], [3.78, 0.44, 27.7], [1.19, 0.31, 27.76], [1.51, 8.14, 37.72], [4.05, 8.15, 37.64], [4.05, 8.15, 35.2], [1.5, 8.15, 35.34], [1.5, 8.15, 32.7], [4.05, 8.15, 32.7], [4.04, 8.1, 30.17], [1.48, 8.11, 30.01], [1.51, 8.11, 27.4], [4.16, 7.96, 27.77], [3.97, 5.52, 37.72], [1.42, 5.53, 37.64], [1.42, 5.53, 35.2], [3.97, 5.53, 35.34], [3.96, 5.53, 32.7], [1.42, 5.53, 32.7], [1.43, 5.52, 30.13], [3.97, 5.54, 30.03], [4.01, 5.52, 27.51], [1.48, 5.49, 27.39]], "largest_force_eV_per_A": 0.131}, "notes_on_the_results": {"warnings": ["Relaxation hadn't settled in the joined cell (0.13 eV/Å)."]}, "run_times": ["structure search with the learned potential PET-MAD and D3 (214 atoms): 683 s on 16 vCPUs (AMD EPYC).", "r²SCAN+rVV10 potentials and edges of a bulk crystal in our DFT code (12 atoms): 18 s on 16 vCPUs (AMD EPYC).", "HSE06 band edges of a bulk crystal in our DFT code (12 atoms): 48 s on 16 vCPUs (AMD EPYC).", "r²SCAN+rVV10 relaxation of a slab in our DFT code, 5 runs (70 to 214 atoms): 1,451 to 15,541 s each on 16 vCPUs (Intel Xeon).", "r²SCAN+rVV10 single point of a slab in our DFT code, 3 runs (70 to 214 atoms): 370 to 6,619 s each on 16 vCPUs (Intel Xeon)."]}